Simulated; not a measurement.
{"series": "Adsorption of compounds of Ru on aminated monoclinic HfO₂(001), with 3.8 bridging NH₂ and 3.8 bridging OH per nm², beyond DFT", "what_changes": "the ligands", "about": "These values are gathered from the members' own records, and the series may have further members that aren't given here. A pair of members is compared in the methods that have both. The methods disagree on it if two put it in opposite orders, each by more than any stated margin, and it's otherwise too close to tell if one is within that margin. Signs are counted likewise. A percentage is null where the mean size is within the margin. Agreement between methods doesn't show that they're right.", "quantities": [{"quantity": "adsorption energy, in eV", "methods_and_checks": ["Plane-wave PAW DFT, with one adsorbate in a periodic slab's cell. A learned potential proposed the poses, r²SCAN+rVV10 relaxed the best, and the other functionals took its lowest structure, which they relaxed again on metals and left as it was elsewhere, so another form may be lower in them. Each value is for the lowest structure found in which the adsorbate stays whole, counted from the clean slab and the free adsorbate, and is negative for binding. A member that reacted in every start, or in effect in its lowest structure, is missing. Reactions weren't searched for and no barrier was calculated, so a member with no remark on a lower product may be only metastable too. Members can also differ in their cell, as each one's coverage shows, and unlike surfaces in their slab's thickness and in how fully they're ended. The methods beyond DFT are single points on r²SCAN+rVV10's structures. The RPA takes the whole slab and PBEsol's orbitals, and rSE adds renormalised single excitations. A CCSD(T)-corrected value is RPA+rSE's on the slab, or failing that r²SCAN+rVV10's, plus CCSD(T)'s difference from it on a capped cluster."], "members": [{"member": "RuO4", "note": "0.9 per nm²; O bonded to the surface's Hf at 2.21 Å, hydrogen-bonded, with 1 Hf–N bond of the slab opened; counted from a metastable form of the clean slab; in r²SCAN+rVV10 its class is unchecked against measurements; in RPA+rSE its class is unchecked against measurements; a value beyond DFT has a doubt", "RPA+rSE": -1.17, "RPA": -0.57, "r²SCAN+rVV10": -0.94, "rev-vdW-DF2": -0.68, "RPBE-D3": -0.32, "HSE06-D3": -0.57, "ωB97M-V": -0.54}, {"member": "RuCp2", "note": "0.9 per nm²; no bond to the surface; counted from a metastable form of the clean slab; in r²SCAN+rVV10 its class is unchecked against measurements; in RPA+rSE its class is unchecked against measurements", "RPA+rSE": -0.64, "RPA": -0.48, "r²SCAN+rVV10": -0.7, "rev-vdW-DF2": -0.53, "RPBE-D3": -0.7, "HSE06-D3": -0.84, "ωB97M-V": -0.78}], "agreement": {"margin": 0.05, "all methods": {"on_each_member's_sign": {"agree": 2, "disagree": 0}, "on_each_pair's_order": {"agree": 0, "disagree": 1}}, "RPA against RPA+rSE": {"on_each_member's_sign": {"agree": 2, "disagree": 0}, "on_each_pair's_order": {"agree": 1, "disagree": 0}, "mean_difference": 0.38, "mean_absolute_difference_as_percent_of_the_mean_size": 42.0, "mean_absolute_difference_in_changes_between_members_as_percent_of_their_mean_size": 83.0}, "r²SCAN+rVV10 against RPA+rSE": {"on_each_member's_sign": {"agree": 2, "disagree": 0}, "on_each_pair's_order": {"agree": 1, "disagree": 0}, "mean_difference": 0.085, "mean_absolute_difference_as_percent_of_the_mean_size": 16.0, "mean_absolute_difference_in_changes_between_members_as_percent_of_their_mean_size": 54.7}, "rev-vdW-DF2 against RPA+rSE": {"on_each_member's_sign": {"agree": 2, "disagree": 0}, "on_each_pair's_order": {"agree": 1, "disagree": 0}, "mean_difference": 0.3, "mean_absolute_difference_as_percent_of_the_mean_size": 33.1, "mean_absolute_difference_in_changes_between_members_as_percent_of_their_mean_size": 71.7}, "RPBE-D3 against RPA+rSE": {"on_each_member's_sign": {"agree": 2, "disagree": 0}, "on_each_pair's_order": {"agree": 0, "disagree": 1}, "mean_difference": 0.395, "mean_absolute_difference_as_percent_of_the_mean_size": 50.3, "mean_absolute_difference_in_changes_between_members_as_percent_of_their_mean_size": 171.7}, "HSE06-D3 against RPA+rSE": {"on_each_member's_sign": {"agree": 2, "disagree": 0}, "on_each_pair's_order": {"agree": 0, "disagree": 1}, "mean_difference": 0.2, "mean_absolute_difference_as_percent_of_the_mean_size": 44.2, "mean_absolute_difference_in_changes_between_members_as_percent_of_their_mean_size": 150.9}, "ωB97M-V against RPA+rSE": {"on_each_member's_sign": {"agree": 2, "disagree": 0}, "on_each_pair's_order": {"agree": 0, "disagree": 1}, "mean_difference": 0.245, "mean_absolute_difference_as_percent_of_the_mean_size": 42.5, "mean_absolute_difference_in_changes_between_members_as_percent_of_their_mean_size": 145.3}}}]}